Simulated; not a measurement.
{"formula": "K8CaPo6", "space_group": "I-42m", "property": "Bader charges", "method": {"name": "r²SCAN+rVV10, with Bader's analysis of the density", "program": "our DFT code", "known_error": "In our tests on over 100 crystals, our DFT code's and VASP's mean charges of an element differed by 0.01 e in the median, and by about 0.3 e at most, in perchlorates, where our DFT code's match a calculation with all the electrons."}, "notes": ["Sites are numbered by element in the order of the structure's list, and are given only where an element's atoms differ by 0.05 e or more.", "A Bader charge is not an oxidation state: in a salt it's usually smaller, and in an alloy it also counts how the atoms share the space.", "Our own script averages the atoms' charges, and gives any maximum of the density on a bond between two like atoms of a non-metal or metalloid to those atoms.", "Electrons between the atoms, as in an electride, count as an atom's unless the density has a maximum there.", "The values leave out spin–orbit coupling.", "The remaining notes are on the crystal's structure and ground state.", "Nearly all the compounds of Po from which the hull is built are copies of like elements' compounds, so a missing competing phase is likelier than usual."], "structure": {"cell": {"a": 13.596, "c": 6.381}, "sites": [["K", "16j", 0.0886, 0.2754, 0.2627], ["Ca", "2a", 0, 0, 0], ["Po", "4c", 0, 0.5, 0], ["Po", "8i", 0.1482, 0.1482, 0.7709]], "relaxed_in": "r²SCAN+rVV10", "starting_structure": "a guess, made by putting other elements into another crystal's structure, with its cell estimated from like compounds, by learned potentials and a fit to DFT's volumes"}, "values": {"mean_charges_e": {"K": 0.76, "Ca": 1.43, "Po": -1.26}, "charges_of_unlike_sites_e": {"Po1": -0.83, "Po2": -1.47}, "mean_basin_volumes_Å3": {"K": 23.4, "Ca": 18.5, "Po": 63.9}}, "ground_state": {"method": "r²SCAN+rVV10", "program": "our DFT code", "energy_above_hull_meV_per_atom": 8, "magnetic_order": "none"}, "notes_on_the_results": {"notes": ["The remaining notes are on the crystal's structure and ground state.", "Spin–orbit coupling takes the ground state's density of states at the Fermi level from 0.35 to 0.00 per eV per atom."]}, "run_times": {"this_property": ["Our DFT code, r²SCAN+rVV10 single point with Bader charges (15 atoms, 160 k-points): 46 s on 16 vCPUs (Intel Xeon)."]}}